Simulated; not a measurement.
{"formula": "PdPt3Si4", "space_group": "Pm", "property": "plasma frequency and Fermi velocity", "method": {"name": "r²SCAN", "program": "The DFT code and BoltzTraP2 26.3.1", "known_error": "In our tests on 28 metals, its plasma frequencies missed the measured ones by 13% in the median and were mostly too high, most of all in the magnets Fe and FeSn, at 1.7 and 2.6 times the measured."}, "notes": ["BoltzTraP2 interpolated the bands from 3325 irreducible k-points. The sums over the Fermi surface are at 300 K, without spin–orbit coupling. The plasma frequency is Drude's, unscreened. All electrons are taken to have one mean free path λ, which isn't calculated. Correlations that make electrons heavier are left out."], "values": {"plasma_frequency_eV": 4.79, "rms_fermi_velocity_1e5_m_per_s": 7.49, "resistivity_times_mean_free_path_1e-16_ohm_m2": 16.8, "lowest_plasma_frequency_eV": 4.24, "highest_plasma_frequency_eV": 5.18, "resistivity_times_mean_free_path_along_best_axis_1e-16_ohm_m2": 14.1, "resistivity_times_mean_free_path_along_worst_axis_1e-16_ohm_m2": 20.3}, "structure": {"cell": {"a": 5.596, "b": 3.58, "c": 5.991, "beta": 89.94}, "sites": [["Pd", "1a", 0, 0, 0], ["Pt", "1a", 0.5002, 0, 0.1085], ["Pt", "1b", 0.494, 0.5, 0.4984], ["Pt", "1b", 0.9927, 0.5, 0.6158], ["Si", "1a", 0.3171, 0, 0.724], ["Si", "1a", 0.8183, 0, 0.3866], ["Si", "1b", 0.1781, 0.5, 0.2259], ["Si", "1b", 0.6722, 0.5, 0.8857]], "relaxed_in": "r²SCAN", "starting_structure": "a guess, made by putting other elements into another crystal's structure, and relaxing or resizing it with learned potentials"}, "ground_state": {"method": "r²SCAN", "program": "dft", "energy_above_hull_meV_per_atom": 0, "magnetic_order": "none"}, "notes_on_the_results": {"notes": ["The plasma frequency is 5.18 eV along a, 4.91 along b and 4.24 along c, with a root mean square of 4.79. On their own k-mesh, these sums have 0.23 states per eV and atom at the Fermi level.", "The resistivity times λ is 14.1 × 10⁻¹⁶ Ω m² along a, 17.1 along b and 20.3 along c, with a harmonic mean of 16.8."]}, "run_times": {"this_property": ["r²SCAN single point with band energies, 9 runs (8 atoms, 400 k-points): from 10 s (bands at 171 k-points) to 25 s (bands at 1,220 k-points) on 16 vCPUs (AMD EPYC), summing to 2.7 min.", "BoltzTraP2, band interpolation and Boltzmann transport, 3 runs (8 atoms, 4 bands): from 7 s (171 irreducible k-points) to 13 s (1,220 irreducible k-points) on 4 vCPUs (AMD EPYC), summing to 28 s.", "BoltzTraP2, band interpolation and Boltzmann transport (8 atoms, 4 bands, 3,325 irreducible k-points): 40 s on 32 vCPUs (AMD EPYC).", "Together these used 66 vCPU-minutes."]}}